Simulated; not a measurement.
{"property": "how strain changes a point defect's energies", "host": "zinc-blende GaAs", "formula": "GaAs", "defect": "Na on a site of Ga", "symbol": "Na_Ga", "method": "Plane-wave PAW DFT, in a supercell of 256 sites with one k-point away from Γ, Gaussian smearing of 0.01 eV and no symmetry, at 0 K and without vibrations, dispersion or spin–orbit coupling. Each charge starts from its own lowest site, structure and spin, which a search of many sites, rebonded shapes and random moves had found in r²SCAN and HSE06, without strain. Other low shapes or spins were tried again here, and any that came lower was taken. HSE06 relaxed the atoms to 0.005 eV/Å without strain, and to 0.01 at each strain of the series. DD-r²SCAN and r²SCAN each moved the atoms again, without strain. Each method has its own lattice and elastic constants, and its cutoff's middle is 390 eV in HSE06, 450 eV in DD-r²SCAN and 450 eV in r²SCAN. DD-r²SCAN is a dielectric-dependent global hybrid on r²SCAN, whose 8.6% of exact exchange is the inverse of r²SCAN's optical permittivity. G₀W₀ gives only the slope of the host's gap, on r²SCAN's orbitals and lattice and among 6×6×6 k-points, and warned that its gap or screening isn't converged. Each relaxed cell was searched for lower electronic states, with an open shell's net spin held. A strained one starts from the unstrained structure and magnetic order, so another form may come lower under strain. Dipoles come from the stress less the perfect supercell's, averaged over the defect's own symmetry. Charged formation energies have Kumagai and Oba's correction, with r²SCAN's static permittivity and its slope in the strain. Their dipoles take the band edge's own slope, in place of the program's estimated offset.", "known_error": "Against measurements, and as a share of their mean size, HSE06 missed the volumes of 12 dopants in Si, Ge, GaAs and diamond by 20% on average, the pressure shifts of 16 levels in Si, Ge, GaAs and InP by 19%, and the traceless dipoles of 6 defects in Si and diamond by 26%, with every clear sign right. Most of those levels' shifts are largely the band's own. No other host was checked, and so no oxide or nitride.", "definitions": "Strain and stress are positive in tension. The conventional cell's a lies along x and its b in the plane of x and y, and tensors are listed as xx, yy, zz, yz, xz and xy. The elastic dipole is minus the formation energy's slope in the strain, with the atoms' chemical potentials fixed. The relaxation volume is that energy's slope in the pressure, where 1 Å³ is 6.24 meV/GPa. It's the crystal's change of volume at a fixed number of sites. An atom's listed neighbours are only its nearest, and may leave out bonds that are over about a tenth longer. A charged defect's values depend on where its electrons go, and have the Fermi level tied to the valence band's top unless they name the conduction band. Where a strain splits either edge, dipoles and slopes take its mean, while the series takes the highest valence state and the lowest conduction one. Under biaxial strain the crystal is a film on the named plane with a free face, and under uniaxial stress a bar along the named direction with free sides, both by linear elasticity. Slopes are for the printed orientation under each equivalent plane or direction. The series takes at each sign the one that lowers the energy most, as if the defect could turn. Each charge is oriented and turned by itself, so the difference of two charges' printed slopes needn't be a level's.", "notes": ["At the charge 0: Another spin lay close in the search, so the spin is uncertain."], "host_crystal": {"space_group": "F-43m", "a_b_c_Å": {"HSE06": [5.684, 5.684, 5.684], "DD-r²SCAN": [5.658, 5.658, 5.658], "r²SCAN": [5.668, 5.668, 5.668]}, "volume_per_atom_Å3": {"HSE06": 22.95, "DD-r²SCAN": 22.64, "r²SCAN": 22.76}, "bulk_modulus_GPa": {"HSE06": 72, "DD-r²SCAN": 75, "r²SCAN": 72}, "elastic_constants_in_HSE06_GPa": {"C11": 117, "C12": 50, "C44": 60}, "band_gap_eV": {"HSE06": 1.28, "DD-r²SCAN": 1.4, "r²SCAN": 0.96}, "gap_under_pressure_meV_per_GPa": {"HSE06": 117.0, "DD-r²SCAN": 113.9, "r²SCAN": 110.7, "G₀W₀": 123.9}, "dipole_to_add_per_unit_charge_for_the_conduction_band_in_HSE06_eV": [8.4, 8.4, 8.4, 0.0, 0.0, 0.0]}, "states": [{"charge": 0, "net_spin_μB": 2, "structure_in_HSE06": {"point_group_within_0.04_Å": "mm2", "in_words": "One Na has 4 As at 2.70 to 2.73 Å, and lies 0.38 Å from a site of Ga, which in the perfect crystal has 4 neighbours at a mean 2.46 Å. The host's other largest moves are As by 0.47 Å and As by 0.47 Å. The largest moments, in μB, are 0.50 on As and 0.50 on As.", "nearest_atoms_Å": ["Na 0.00 0.00 0.00", "As -1.79 -1.43 -1.43", "As -1.79 1.43 1.43", "As 1.29 1.70 -1.70", "As 1.29 -1.70 1.70"]}, "Bader_charges_and_volumes_in_HSE06": "Na +0.78 e and 9.7 Å³; the perfect host's As -0.82 e and 29.4 Å³; the perfect host's Ga +0.82 e and 16.5 Å³", "elastic_dipole_eV": {"HSE06": [5.0, 7.2, 7.2, 0.9, 0.0, 0.0], "DD-r²SCAN": [5.0, 7.2, 7.2, 1.1, 0.0, 0.0], "r²SCAN": [4.8, 6.9, 6.9, 1.5, 0.0, 0.0]}, "relaxation_volume_Å3": {"HSE06": 14.3, "DD-r²SCAN": 13.9, "r²SCAN": 13.7}, "slopes_of_the_formation_energy": {"meV_per_%_of_biaxial_strain": {"(0 0 1), (0 1 0)": {"HSE06": -60, "DD-r²SCAN": -60, "r²SCAN": -58}, "(1 0 0)": {"HSE06": -101, "DD-r²SCAN": -102, "r²SCAN": -97}}, "meV_per_%_of_strain_under_uniaxial_stress": {"[1 1 0], [1 -1 0], [1 0 -1], [1 0 1]": {"HSE06": -30, "DD-r²SCAN": -30, "r²SCAN": -29}, "[0 1 1]": {"HSE06": -59, "DD-r²SCAN": -61, "r²SCAN": -62}, "[0 1 -1]": {"HSE06": -40, "DD-r²SCAN": -39, "r²SCAN": -33}}}}, {"charge": -1, "net_spin_μB": 1, "structure_in_HSE06": {"point_group_within_0.04_Å": "3m", "in_words": "One Na has 4 As at 2.66 to 2.70 Å, and lies 0.35 Å from a site of Ga, which in the perfect crystal has 4 neighbours at a mean 2.46 Å. The host's other largest moves are As by 0.59 Å. The largest moments, in μB, are 0.53 on As.", "nearest_atoms_Å": ["Na 0.00 0.00 0.00", "As -1.66 1.26 1.66", "As -1.66 -1.66 -1.26", "As 1.26 -1.66 1.66", "As 1.56 1.56 -1.56"]}, "Bader_charges_and_volumes_in_HSE06": "Na +0.78 e and 9.2 Å³", "elastic_dipole_eV": {"HSE06": [6.0, 6.0, 6.0, 0.8, 0.8, -0.8], "DD-r²SCAN": [6.1, 6.1, 6.1, 0.9, 0.9, -0.9], "r²SCAN": [5.8, 5.8, 5.8, 1.0, 1.0, -1.0]}, "relaxation_volume_Å3": {"HSE06": 13.2, "DD-r²SCAN": 13.1, "r²SCAN": 12.9}, "relaxation_volume_with_the_Fermi_level_at_the_conduction_band_Å3": {"HSE06": -5.5, "DD-r²SCAN": -5.2, "r²SCAN": -4.8}, "slopes_of_the_formation_energy": {"meV_per_%_of_biaxial_strain": {"(0 0 1), (0 1 0), (1 0 0)": {"HSE06": -69, "DD-r²SCAN": -70, "r²SCAN": -67}}, "meV_per_%_of_strain_under_uniaxial_stress": {"[1 1 0], [1 0 -1], [0 1 -1]": {"HSE06": -25, "DD-r²SCAN": -25, "r²SCAN": -22}, "[1 -1 0], [0 1 1], [1 0 1]": {"HSE06": -42, "DD-r²SCAN": -44, "r²SCAN": -44}}}}, {"charge": -2, "net_spin_μB": 0, "structure_in_HSE06": {"point_group_within_0.04_Å": "-43m", "in_words": "One Na has 4 As at 2.62 Å, and lies on a site of Ga, which in the perfect crystal has 4 neighbours at a mean 2.46 Å.", "nearest_atoms_Å": ["Na 0.00 0.00 0.00", "As -1.51 -1.51 -1.51", "As 1.51 1.51 -1.51", "As 1.51 -1.51 1.51", "As -1.51 1.51 1.51"]}, "Bader_charges_and_volumes_in_HSE06": "Na +0.77 e and 8.7 Å³", "elastic_dipole_eV": {"HSE06": [6.6, 6.6, 6.6, 0.0, 0.0, 0.0], "DD-r²SCAN": [6.7, 6.7, 6.7, 0.0, 0.0, 0.0], "r²SCAN": [6.4, 6.4, 6.4, 0.0, 0.0, 0.0]}, "relaxation_volume_Å3": {"HSE06": 14.6, "DD-r²SCAN": 14.3, "r²SCAN": 14.2}, "relaxation_volume_with_the_Fermi_level_at_the_conduction_band_Å3": {"HSE06": -22.9, "DD-r²SCAN": -22.2, "r²SCAN": -21.3}, "slopes_of_the_formation_energy": {"meV_per_%_of_biaxial_strain": {"(0 0 1), (0 1 0), (1 0 0)": {"HSE06": -75, "DD-r²SCAN": -77, "r²SCAN": -73}}, "meV_per_%_of_strain_under_uniaxial_stress": {"[1 1 0], [1 -1 0], [1 0 -1], [0 1 1], [0 1 -1], [1 0 1]": {"HSE06": -37, "DD-r²SCAN": -38, "r²SCAN": -36}}}}], "levels": [{"transition": "(0/-1)", "above_the_valence_band_eV": {"HSE06": 0.21, "DD-r²SCAN": 0.22, "r²SCAN": 0.09}, "growth_of_its_distance_from_the_valence_band_meV_per_GPa": {"HSE06": -7, "DD-r²SCAN": -5, "r²SCAN": -5}, "growth_of_its_distance_from_the_conduction_band_meV_per_GPa": {"HSE06": 124, "DD-r²SCAN": 119, "r²SCAN": 116}}, {"transition": "(-1/-2)", "above_the_valence_band_eV": {"HSE06": 0.51, "DD-r²SCAN": 0.51, "r²SCAN": 0.35}, "growth_of_its_distance_from_the_valence_band_meV_per_GPa": {"HSE06": 8, "DD-r²SCAN": 8, "r²SCAN": 8}, "growth_of_its_distance_from_the_conduction_band_meV_per_GPa": {"HSE06": 109, "DD-r²SCAN": 106, "r²SCAN": 103}}], "agreement_of_the_methods": "Each of the defect's volumes and slopes has 3 methods. Of the 19 that aren't close to zero, they agree on every sign, and their range is a median 5% of the largest size. They agree on the order of the charges' volumes.", "series_in_HSE06": {"hydrostatic_pressure": {"volume_change_%": [-1.5, 0.0, 1.5], "pressure_GPa": [1.12, 0.0, -1.04], "band_gap_eV": [1.413, 1.285, 1.158], "charge_0": {"change_in_formation_energy_meV": [95, 0, -98], "mean_distance_from_Na_to_its_4_nearest_As_Å": [2.699, 2.718, 2.735]}, "charge_-1": {"change_in_formation_energy_meV": [88, 0, -92], "mean_distance_from_Na_to_its_4_nearest_As_Å": [2.654, 2.671, 2.688]}, "charge_-2": {"change_in_formation_energy_meV": [99, 0, -101], "mean_distance_from_Na_to_its_4_nearest_As_Å": [2.6, 2.617, 2.634]}, "(0/-1)_above_the_valence_band_eV": [0.2, 0.207, 0.213], "(-1/-2)_above_the_valence_band_eV": [0.516, 0.506, 0.497]}, "biaxial_strain_on_(0 0 1)_unless_another_is_named": {"strain_%": [-2.0, -1.0, 0.0, 1.0, 2.0], "stress_GPa": [-2.67, -1.29, 0.0, 1.2, 2.32], "volume_change_per_unit_strain": 1.15, "band_gap_eV": [1.392, 1.342, 1.285, 1.114, 0.947], "rise_of_the_valence_top_beyond_its_mean_slope_meV": [82, 39, 0, 72, 141], "what_spin–orbit_coupling_would_add_to_that_rise_meV": [1, 1, 0, -29, -48], "charge_0": {"plane": ["(0 0 1)", "(0 0 1)", null, "(1 0 0)", "(1 0 0)"], "change_in_formation_energy_meV": [64, 47, 0, -108, -228], "mean_distance_from_Na_to_its_4_nearest_As_Å": [2.689, 2.703, 2.718, 2.731, 2.747]}, "charge_-1": {"change_in_formation_energy_meV": [15, 20, 0, -149, -310], "mean_distance_from_Na_to_its_4_nearest_As_Å": [2.646, 2.658, 2.671, 2.684, 2.698]}, "charge_-2": {"change_in_formation_energy_meV": [-36, -7, 0, -225, -453], "mean_distance_from_Na_to_its_4_nearest_As_Å": [2.592, 2.604, 2.617, 2.63, 2.644]}, "(0/-1)_above_the_valence_band_eV": [0.158, 0.181, 0.207, 0.166, 0.125], "(-1/-2)_above_the_valence_band_eV": [0.455, 0.478, 0.506, 0.43, 0.363]}, "uniaxial_stress_along_[1 1 0]_unless_another_is_named": {"strain_%": [-1.0, 0.0, 1.0], "stress_GPa": [-1.25, 0.0, 1.19], "volume_change_per_unit_strain": 0.56, "band_gap_eV": [1.27, 1.285, 1.2], "rise_of_the_valence_top_beyond_its_mean_slope_meV": [59, 0, 34], "what_spin–orbit_coupling_would_add_to_that_rise_meV": [-24, 0, -7], "charge_0": {"direction": ["[1 1 0]", null, "[0 1 1]"], "change_in_formation_energy_meV": [20, 0, -62], "mean_distance_from_Na_to_its_4_nearest_As_Å": [2.711, 2.718, 2.72]}, "charge_-1": {"direction": ["[1 1 0]", null, "[1 -1 0]"], "change_in_formation_energy_meV": [-42, 0, -80], "mean_distance_from_Na_to_its_4_nearest_As_Å": [2.663, 2.671, 2.676]}, "charge_-2": {"change_in_formation_energy_meV": [-86, 0, -110], "mean_distance_from_Na_to_its_4_nearest_As_Å": [2.611, 2.617, 2.624]}, "(0/-1)_above_the_valence_band_eV": [0.145, 0.207, 0.188], "(-1/-2)_above_the_valence_band_eV": [0.462, 0.506, 0.476]}}, "run_times": ["r²SCAN relaxation and search for lower states of the perfect supercell, in the DFT code (256 atoms): 281 s on 32 vCPUs (AMD EPYC).", "r²SCAN relaxation, in the DFT code, 2 runs (256 atoms): 421 to 495 s each on 32 vCPUs (AMD EPYC, AMD EPYC 9755).", "HSE06 relaxation and search for lower states of the perfect supercell, in the DFT code (256 atoms): 90 s on one H200.", "HSE06 relaxation, in the DFT code, 2 runs (256 atoms): 45 to 46 s each on one H100.", "HSE06 relaxation and search for lower states, in the DFT code, 3 runs (256 atoms): 91 to 109 s each on one H100.", "HSE06 relaxations and searches for lower states under strain of the perfect supercell, in the DFT code, 6 runs (256 atoms): 169 to 311 s each on one H200.", "HSE06 relaxations and searches for lower states under strain, in the DFT code, 3 runs (256 atoms): 668 to 733 s each on one H100.", "DD-r²SCAN relaxation and search for lower states of the perfect supercell, in the DFT code (256 atoms): 122 s on one H200.", "DD-r²SCAN relaxation and search for lower states, in the DFT code, 3 runs (256 atoms): 113 to 134 s each on one H100.", "r²SCAN relaxation and search for lower states, in the DFT code, 3 runs (256 atoms): 443 to 1,340 s each on 32 vCPUs (AMD EPYC, AMD EPYC 9755, Intel Xeon)."]}